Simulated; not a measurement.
{"series": "Thermal ALD on C54-TiSi₂(111) from Ti(CH3)Cl3", "what_changes": "the co-reactant", "about": "These values are gathered from the members' own records, and the series may have further members that aren't given here. A pair of members is compared in the methods that have both. The methods disagree on it if two put it in opposite orders, each by more than any stated margin, and it's otherwise too close to tell if one is within that margin. Signs are counted likewise. A percentage is null where the mean size is within the margin. Agreement between methods doesn't show that they're right.", "quantities": [{"quantity": "the width of the film's window of self-limited growth up to 400 °C, in K (25 for each temperature in it)", "methods_and_checks": ["Our own mean-field simulations of thermal ALD on one face of the film, every 25 °C from 50 to 650 °C, with rate constants from plane-wave DFT: rev-vdW-DF2's structures and vibrations, and each functional's single points. Doses are 10 Pa of the precursor for 2 s and 100 Pa of each co-reactant for 10 s. optB88-vdW is close kin to rev-vdW-DF2, and RPBE has no dispersion, which can give a molecule a false barrier to landing. The model has only the film's own surface and buries free carbon only where a quantity says so, so it can miss the decomposition that ends a real window. It assumes that by-products never return, so that an uphill cycle can run, that a dose of Si or B limits itself, and that just one layer of a compound film can react in a cycle, and mixes freely. It also assumes that H and a co-reactant's own species don't crowd the precursor's, though in DFT's layers they do. Many windows rest on that, so a note gives rev-vdW-DF2's value with shared crowding where it differs. Each cycle has its own list of steps, whose choice can change a carbon-bearing precursor's growth hundreds of times, and decide whether there is any. A full layer can jam, since a step's products need their whole size in it, which can give a false lack of growth. Growth can be very sensitive to those sizes: making one residue 7% smaller cut one cycle's a hundredfold, and giving fragments that differ only in H their own sizes, in place of one, moved some onsets by over 200 K, in several functionals alike. Growth counts as the film's where it's near its composition, the precursor doesn't go on depositing with its residues, and no one foreign solid stays favoured, with over one atom a nm² of its foreign elements on the face, through all the doses (in unlimited growth, the precursor's) of the last cycle, or of most of the last ones where they swing. One usually is after some dose, so a real film may be impure. Growth doesn't count as self-limited where a longer dose of the precursor, or of a co-reactant with Al or Zn, was found to raise the deposit steeply, to several layers. All four functionals put every checked deposition from a halide, a carbonyl or RuO4 too far uphill, by about half of its enthalpy's mean size, so a lack of growth, or etching, may be false even where they agree. This model missed our pass mark against published processes (70% of each outcome right, and temperatures within 50 K, better than guessing their median and 75% in order). So did an earlier version, whose cases guided its changes. It ran at its own doses, on flat faces, and is fitted to no case, but wasn't built blind to any. Growth counted, self-limited or not, at any temperature that the paper tried, unless one foreign solid stayed favoured. The figures are rev-vdW-DF2's. Its new cases are too few for a pass. Of 6 processes that grew the metal, it grew it in 3, but all of those are just old cases with one more dose. In 6 that grew an oxide or a nitride, it grew no metal, but nothing else either. For 7 precursors, its temperatures of decomposition were a mean 219 K from the published ones (42% of the absolute temperature; +162 K with its sign), or 120 K (23%; +40 K) if their carbon can become graphite, against 85 K for guessing their median. Many of the published ones are only upper bounds, and one is disputed. On the old cases, which are no test of the changes, it grew the metal in 19 of the 24 that did (RPBE in 4, and rev-vdW-DF2 in 2 if every adsorbate crowds every other), and wrongly in 3 of the 11 that didn't. It was off by 78 K (16%; +58 K) in 18 lowest reported temperatures of growth, against 47 K for guessing, and by 267 K (50%; +255 K) in 8 of decomposition, or 126 K (24%; +37 K) with graphite, against 86 K. Temperatures outside 50 to 650 °C count as those ends, and without graphite 9 of the 15 precursors didn't decompose below 650 °C. Most of the processes that grew the metal burn the ligands of Ru, Rh or Ir, and none confirms the model's growth from a chloride, or of a silicide or an aluminide. The model also missed our pass mark on published processes for Co, Cu, Ni, Pt, W and four nitrides, with no silicide or aluminide among them. They were listed beforehand, but the model was then changed after runs on closely related cycles, and a few weren't calculated. In rev-vdW-DF2 it grew the metal in 13 of 15 that did (7 if every adsorbate crowds every other, and 4 in RPBE), though two of those were only a Cu precursor's own decomposition. The count stayed at 13 until more of nitrogen's steps were added, which made it 14, but that came after these results had been seen, so the gain is no test. It grew the metal in just 2 of 12 more that had been set aside as poorer tests. It grew a conducting nitride in 2 of 10 that did, and only from 450 °C. Of 28 that gave an oxide, another nitride or nothing, it wrongly grew the conductor in 11 (4 with that crowding), and nothing in 14. With O₂ or O₃ as the only co-reactant, all 12 processes of Co, Cu, Ni and W really gave oxides, but it gave the metal in 7. It was off by a mean 122 K (23% of the absolute temperature; +89 K with its sign) in 11 lowest reported temperatures of growth, most of all on the nitrides, against 79 K for guessing their median. In 11 temperatures of decomposition, many only bounds and none on Cu or Ni, it was off by 264 K (51%; +264 K), or 135 K (26%; +84 K) with graphite, against 66 K. Those figures count as 650 °C the 2 that didn't grow below that, and the 7 that didn't decompose (1 with graphite)."], "members": [{"member": "Si2Cl6 and then H2", "note": "The precursor's carbon has no sink in the model's main runs, so any that stays shuts the face, and limits the growth by assumption. A lack of deposition by the precursor alone, or a window's upper end, is therefore no sign that it's stable. In the other limit, if its carbon can also become graphite with no barrier, which may be too easy, the precursor alone first goes on depositing at 200 °C in rev-vdW-DF2. Only bare C atoms and chains become graphite, so any other fragments can jam the face, and delay that by over 100 K. TiCl3 leaves as fast as its vapour pressure in the model allows at 200 to 225 °C in r²SCAN+rVV10. That rate is an upper bound, and the pressure can be several powers of ten off, so any etching, onset or end of growth there is unsure. Up to 400 °C the film is etched as TiCl4 in only some functionals (250 to 375 °C in optB88-vdW), so that may be their error. Near or below the simulated amounts of C* and Si*, DFT's layers rebuild the face or react, so their saturation is unsure, and a real face may go on reacting.", "rev-vdW-DF2": 0.0, "optB88-vdW": 0.0, "RPBE": 0.0}, {"member": "Si2H6", "note": "The precursor's carbon has no sink in the model's main runs, so any that stays shuts the face, and limits the growth by assumption. A lack of deposition by the precursor alone, or a window's upper end, is therefore no sign that it's stable. In the other limit, if its carbon can also become graphite with no barrier, which may be too easy, the precursor alone first goes on depositing at 200 °C in rev-vdW-DF2. Only bare C atoms and chains become graphite, so any other fragments can jam the face, and delay that by over 100 K. Near or below the simulated amounts of C* and Si*, DFT's layers rebuild the face or react, so their saturation is unsure, and a real face may go on reacting.", "rev-vdW-DF2": 0.0, "optB88-vdW": 0.0, "RPBE": 0.0}, {"member": "Si3H8", "note": "The precursor's carbon has no sink in the model's main runs, so any that stays shuts the face, and limits the growth by assumption. A lack of deposition by the precursor alone, or a window's upper end, is therefore no sign that it's stable. In the other limit, if its carbon can also become graphite with no barrier, which may be too easy, the precursor alone first goes on depositing at 200 °C in rev-vdW-DF2. Only bare C atoms and chains become graphite, so any other fragments can jam the face, and delay that by over 100 K. Near or below the simulated amounts of C* and Si*, DFT's layers rebuild the face or react, so their saturation is unsure, and a real face may go on reacting.", "rev-vdW-DF2": 0.0, "optB88-vdW": 0.0, "RPBE": 0.0}, {"member": "SiCl4 and then H2", "note": "The precursor's carbon has no sink in the model's main runs, so any that stays shuts the face, and limits the growth by assumption. A lack of deposition by the precursor alone, or a window's upper end, is therefore no sign that it's stable. In the other limit, if its carbon can also become graphite with no barrier, which may be too easy, the precursor alone first goes on depositing at 200 °C in rev-vdW-DF2. Only bare C atoms and chains become graphite, so any other fragments can jam the face, and delay that by over 100 K. TiCl3 leaves as fast as its vapour pressure in the model allows at 200 °C in r²SCAN+rVV10. That rate is an upper bound, and the pressure can be several powers of ten off, so any etching, onset or end of growth there is unsure. Up to 400 °C the film is etched as TiCl4 in only some functionals (300 °C in optB88-vdW), so that may be their error. Near or below the simulated amounts of C* and Si*, DFT's layers rebuild the face or react, so their saturation is unsure, and a real face may go on reacting.", "rev-vdW-DF2": 0.0, "optB88-vdW": 0.0, "RPBE": 0.0}, {"member": "SiH2Cl2", "note": "The precursor's carbon has no sink in the model's main runs, so any that stays shuts the face, and limits the growth by assumption. A lack of deposition by the precursor alone, or a window's upper end, is therefore no sign that it's stable. In the other limit, if its carbon can also become graphite with no barrier, which may be too easy, the precursor alone first goes on depositing at 200 °C in rev-vdW-DF2. Only bare C atoms and chains become graphite, so any other fragments can jam the face, and delay that by over 100 K. Near or below the simulated amounts of C* and Si*, DFT's layers rebuild the face or react, so their saturation is unsure, and a real face may go on reacting.", "rev-vdW-DF2": 0.0, "optB88-vdW": 0.0, "RPBE": 0.0}, {"member": "SiH2I2", "note": "The precursor's carbon has no sink in the model's main runs, so any that stays shuts the face, and limits the growth by assumption. A lack of deposition by the precursor alone, or a window's upper end, is therefore no sign that it's stable. In the other limit, if its carbon can also become graphite with no barrier, which may be too easy, the precursor alone first goes on depositing at 200 °C in rev-vdW-DF2. Only bare C atoms and chains become graphite, so any other fragments can jam the face, and delay that by over 100 K. Near or below the simulated amounts of C* and Si*, DFT's layers rebuild the face or react, so their saturation is unsure, and a real face may go on reacting.", "rev-vdW-DF2": 0.0, "optB88-vdW": 0.0, "RPBE": 0.0}, {"member": "SiH3CH3", "note": "The precursor's carbon has no sink in the model's main runs, so any that stays shuts the face, and limits the growth by assumption. A lack of deposition by the precursor alone, or a window's upper end, is therefore no sign that it's stable. In the other limit, if its carbon can also become graphite with no barrier, which may be too easy, the precursor alone first goes on depositing at 200 °C in rev-vdW-DF2. Only bare C atoms and chains become graphite, so any other fragments can jam the face, and delay that by over 100 K. Near or below the simulated amounts of C* and Si*, DFT's layers rebuild the face or react, so their saturation is unsure, and a real face may go on reacting.", "rev-vdW-DF2": 0.0, "optB88-vdW": 0.0, "RPBE": 0.0}, {"member": "SiH3Cl", "note": "The precursor's carbon has no sink in the model's main runs, so any that stays shuts the face, and limits the growth by assumption. A lack of deposition by the precursor alone, or a window's upper end, is therefore no sign that it's stable. In the other limit, if its carbon can also become graphite with no barrier, which may be too easy, the precursor alone first goes on depositing at 200 °C in rev-vdW-DF2. Only bare C atoms and chains become graphite, so any other fragments can jam the face, and delay that by over 100 K. Near or below the simulated amounts of C* and Si*, DFT's layers rebuild the face or react, so their saturation is unsure, and a real face may go on reacting.", "rev-vdW-DF2": 0.0, "optB88-vdW": 0.0, "RPBE": 0.0}, {"member": "SiH3N(CH3)2", "note": "The precursor's carbon has no sink in the model's main runs, so any that stays shuts the face, and limits the growth by assumption. A lack of deposition by the precursor alone, or a window's upper end, is therefore no sign that it's stable. In the other limit, if its carbon can also become graphite with no barrier, which may be too easy, the precursor alone first goes on depositing at 200 °C in rev-vdW-DF2. Only bare C atoms and chains become graphite, so any other fragments can jam the face, and delay that by over 100 K. Near or below the simulated amounts of C* and Si*, DFT's layers rebuild the face or react, so their saturation is unsure, and a real face may go on reacting.", "rev-vdW-DF2": 0.0, "optB88-vdW": 0.0, "RPBE": 0.0}, {"member": "SiH4", "note": "The precursor's carbon has no sink in the model's main runs, so any that stays shuts the face, and limits the growth by assumption. A lack of deposition by the precursor alone, or a window's upper end, is therefore no sign that it's stable. In the other limit, if its carbon can also become graphite with no barrier, which may be too easy, the precursor alone first goes on depositing at 200 °C in rev-vdW-DF2. Only bare C atoms and chains become graphite, so any other fragments can jam the face, and delay that by over 100 K. Near or below the simulated amounts of C* and Si*, DFT's layers rebuild the face or react, so their saturation is unsure, and a real face may go on reacting.", "rev-vdW-DF2": 0.0, "optB88-vdW": 0.0, "RPBE": 0.0}, {"member": "SiH4 and then H2", "note": "The precursor's carbon has no sink in the model's main runs, so any that stays shuts the face, and limits the growth by assumption. A lack of deposition by the precursor alone, or a window's upper end, is therefore no sign that it's stable. In the other limit, if its carbon can also become graphite with no barrier, which may be too easy, the precursor alone first goes on depositing at 200 °C in rev-vdW-DF2. Only bare C atoms and chains become graphite, so any other fragments can jam the face, and delay that by over 100 K. TiCl3 leaves as fast as its vapour pressure in the model allows at 200 to 225 °C in r²SCAN+rVV10. That rate is an upper bound, and the pressure can be several powers of ten off, so any etching, onset or end of growth there is unsure. Near or below the simulated amounts of C* and Si*, DFT's layers rebuild the face or react, so their saturation is unsure, and a real face may go on reacting.", "rev-vdW-DF2": 0.0, "optB88-vdW": 0.0, "RPBE": 0.0}, {"member": "SiHCl3 and then H2", "note": "The precursor's carbon has no sink in the model's main runs, so any that stays shuts the face, and limits the growth by assumption. A lack of deposition by the precursor alone, or a window's upper end, is therefore no sign that it's stable. In the other limit, if its carbon can also become graphite with no barrier, which may be too easy, the precursor alone first goes on depositing at 200 °C in rev-vdW-DF2. Only bare C atoms and chains become graphite, so any other fragments can jam the face, and delay that by over 100 K. TiCl3 leaves as fast as its vapour pressure in the model allows at 200 to 225 °C in r²SCAN+rVV10. That rate is an upper bound, and the pressure can be several powers of ten off, so any etching, onset or end of growth there is unsure. In rev-vdW-DF2 at 150 and 250 to 400 °C a dose converts or removes nearly all of the main solid in the one layer within reach, so with a deeper reach it might go on. Near or below the simulated amounts of C* and Si*, DFT's layers rebuild the face or react, so their saturation is unsure, and a real face may go on reacting.", "rev-vdW-DF2": 0.0, "optB88-vdW": 0.0, "RPBE": 0.0}]}]}